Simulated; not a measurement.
{"series": "The cleavage of hcp crystals on (0 0 0 1), with Al on their sites, 1 in 4 cells", "what_changes": "the crystal", "about": "These values are gathered from the members' own records, and the series may have further members that aren't given here. A pair of members is compared in the methods that have both. The methods disagree on it if two put it in opposite orders, each by more than any stated margin, and it's otherwise too close to tell if one is within that margin. Signs are counted likewise. A percentage is null where the mean size is within the margin. Agreement between methods doesn't show that they're right.", "quantities": [{"quantity": "the change in the relaxed work of separation, in eV for each guest", "methods_and_checks": [{"for": ["Co"], "about": "The work of separation is the energy to part the crystal at a cut, per unit area, and so is the sum of the two new faces' energies. The rigid one moves the two sides apart with no atom relaxed, and the traction is its slope with the opening. The relaxed work's change for each guest is the guest's energy on the new face less that in the crystal, which is the segregation energy in Rice and Wang's theory of embrittlement. A negative one weakens the crystal. The number of guests is fixed, as in a fast fracture, and every cell is neutral. PBEsol relaxed a member in VASP 6.6.1 (a patched build), and any other functional is a single point on its structures, strained to its own lattice but for HSE06 and r²SCAN+rVV10. On the cases calculated so far, the main method missed its check against published measurements, most of them taken from abstracts or at second hand: against solutes' measured enthalpies of segregation to elements' surfaces, the sign was right in 63 of 69. The size was off by 85% (0.33 eV) at the median of 30, and typically 1.7 times the measured one, and the order was right in 87% of the pairs whose measurements differ by over 30%."}, {"for": ["Ru"], "about": "The work of separation is the energy to part the crystal at a cut, per unit area, and so is the sum of the two new faces' energies. The rigid one moves the two sides apart with no atom relaxed, and the traction is its slope with the opening. The relaxed work's change for each guest is the guest's energy on the new face less that in the crystal, which is the segregation energy in Rice and Wang's theory of embrittlement. A negative one weakens the crystal. The number of guests is fixed, as in a fast fracture, and every cell is neutral. r²SCAN relaxed a member in VASP 6.6.1 (a patched build), and any other functional is a single point on its structures, strained to its own lattice but for HSE06 and r²SCAN+rVV10. On the cases calculated so far, the main method missed its check against published measurements, most of them taken from abstracts or at second hand: against solutes' measured enthalpies of segregation to elements' surfaces, the sign was right in 63 of 69. The size was off by 85% (0.33 eV) at the median of 30, and typically 1.7 times the measured one, and the order was right in 87% of the pairs whose measurements differ by over 30%."}], "members": [{"member": "Co", "PBEsol": -0.54, "r2SCAN": -0.6, "RPBE": -0.45, "r2SCAN+rVV10": -0.66}, {"member": "Ru", "note": "From either of two starts, a single point for PBEsol's value kept under half the moments of the state that it repeats, so it may be another magnetic state's. From either of two starts, a single point for RPBE's value kept under half the moments of the state that it repeats, so it may be another magnetic state's. r²SCAN gave the host's atoms at the faces moments of up to 0.52 μB, though the crystal isn't a magnet. It tends to overstate metals' magnetism.", "r2SCAN": -0.86, "PBEsol": -0.96, "RPBE": -0.77, "r2SCAN+rVV10": -0.94}], "agreement": {"margin": 0.03, "all methods": {"on_each_member's_sign": {"agree": 2, "disagree": 0}, "on_each_pair's_order": {"agree": 1, "disagree": 0}}, "r2SCAN against PBEsol": {"on_each_member's_sign": {"agree": 2, "disagree": 0}, "on_each_pair's_order": {"agree": 1, "disagree": 0}, "mean_difference": 0.02, "mean_absolute_difference_as_percent_of_the_mean_size": 10.7, "mean_absolute_difference_in_changes_between_members_as_percent_of_their_mean_size": 38.1}, "RPBE against PBEsol": {"on_each_member's_sign": {"agree": 2, "disagree": 0}, "on_each_pair's_order": {"agree": 1, "disagree": 0}, "mean_difference": 0.14, "mean_absolute_difference_as_percent_of_the_mean_size": 18.7, "mean_absolute_difference_in_changes_between_members_as_percent_of_their_mean_size": 23.8}, "r2SCAN+rVV10 against PBEsol": {"on_each_member's_sign": {"agree": 2, "disagree": 0}, "on_each_pair's_order": {"agree": 1, "disagree": 0}, "mean_difference": -0.05, "mean_absolute_difference_as_percent_of_the_mean_size": 9.3, "mean_absolute_difference_in_changes_between_members_as_percent_of_their_mean_size": 33.3}}}, {"quantity": "the change in the peak of the rigid traction, in per cent", "methods_and_checks": [{"for": ["Co"], "about": "The work of separation is the energy to part the crystal at a cut, per unit area, and so is the sum of the two new faces' energies. The rigid one moves the two sides apart with no atom relaxed, and the traction is its slope with the opening. The relaxed work's change for each guest is the guest's energy on the new face less that in the crystal, which is the segregation energy in Rice and Wang's theory of embrittlement. A negative one weakens the crystal. The number of guests is fixed, as in a fast fracture, and every cell is neutral. PBEsol relaxed a member in VASP 6.6.1 (a patched build), and any other functional is a single point on its structures, strained to its own lattice but for HSE06 and r²SCAN+rVV10. On the cases calculated so far, the main method missed its check against published measurements, most of them taken from abstracts or at second hand: against solutes' measured enthalpies of segregation to elements' surfaces, the sign was right in 63 of 69. The size was off by 85% (0.33 eV) at the median of 30, and typically 1.7 times the measured one, and the order was right in 87% of the pairs whose measurements differ by over 30%."}, {"for": ["Ru"], "about": "The work of separation is the energy to part the crystal at a cut, per unit area, and so is the sum of the two new faces' energies. The rigid one moves the two sides apart with no atom relaxed, and the traction is its slope with the opening. The relaxed work's change for each guest is the guest's energy on the new face less that in the crystal, which is the segregation energy in Rice and Wang's theory of embrittlement. A negative one weakens the crystal. The number of guests is fixed, as in a fast fracture, and every cell is neutral. r²SCAN relaxed a member in VASP 6.6.1 (a patched build), and any other functional is a single point on its structures, strained to its own lattice but for HSE06 and r²SCAN+rVV10. On the cases calculated so far, the main method missed its check against published measurements, most of them taken from abstracts or at second hand: against solutes' measured enthalpies of segregation to elements' surfaces, the sign was right in 63 of 69. The size was off by 85% (0.33 eV) at the median of 30, and typically 1.7 times the measured one, and the order was right in 87% of the pairs whose measurements differ by over 30%."}], "members": [{"member": "Co", "PBEsol": -5.1, "r2SCAN": -6.7, "RPBE": -5.6, "r2SCAN+rVV10": -7.0}, {"member": "Ru", "note": "From either of two starts, a single point for PBEsol's value kept under half the moments of the state that it repeats, so it may be another magnetic state's. From either of two starts, a single point for RPBE's value kept under half the moments of the state that it repeats, so it may be another magnetic state's. r²SCAN gave the host's atoms at the faces moments of up to 0.52 μB, though the crystal isn't a magnet. It tends to overstate metals' magnetism.", "r2SCAN": -8.6, "PBEsol": -9.1, "RPBE": -8.7, "r2SCAN+rVV10": -8.7}], "agreement": {"margin": 1.0, "all methods": {"on_each_member's_sign": {"agree": 2, "disagree": 0}, "on_each_pair's_order": {"agree": 1, "disagree": 0}}, "r2SCAN against PBEsol": {"on_each_member's_sign": {"agree": 2, "disagree": 0}, "on_each_pair's_order": {"agree": 1, "disagree": 0}, "mean_difference": -0.55, "mean_absolute_difference_as_percent_of_the_mean_size": 14.8, "mean_absolute_difference_in_changes_between_members_as_percent_of_their_mean_size": 52.5}, "RPBE against PBEsol": {"on_each_member's_sign": {"agree": 2, "disagree": 0}, "on_each_pair's_order": {"agree": 1, "disagree": 0}, "mean_difference": -0.05, "mean_absolute_difference_as_percent_of_the_mean_size": 6.3, "mean_absolute_difference_in_changes_between_members_as_percent_of_their_mean_size": 22.5}, "r2SCAN+rVV10 against PBEsol": {"on_each_member's_sign": {"agree": 2, "disagree": 0}, "on_each_pair's_order": {"agree": 1, "disagree": 0}, "mean_difference": -0.75, "mean_absolute_difference_as_percent_of_the_mean_size": 16.2, "mean_absolute_difference_in_changes_between_members_as_percent_of_their_mean_size": 57.5}}}]}